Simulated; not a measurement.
{"material": "C2/m Ni₃Sn₄(001) on F-43m GaSb(100)", "family": "metals on semiconductors and insulators", "design": {"substrate": "GaSb", "film": "Ni3Sn4", "fit": 1}, "method": "One abrupt interface between two stoichiometric slabs in vacuum, at 0 K, with the film strained to the substrate. Indices are on the axes of each space group's standard setting. Each crystal was relaxed beforehand in r²SCAN+rVV10 in VASP. The learned potential PET-MAD ranked its faces and endings, and with D3 chose the arrangement, and but for magnetic metals and some other magnets set the film's thinning and inner displacements and each slab's far face, which DFT holds as they are. r²SCAN+rVV10 in our DFT code (PAW, 480 eV, dipole correction) relaxed up to 6 Å on each side of the interface, and the same atoms of each slab alone, for up to three pairs of endings. The values are those of the pair whose joined cell has the lowest energy in that DFT, once their unlike far faces are allowed for. The joined cells have the same atoms, and what one far face costs more than another is taken from single points of the same method, on slabs as wide as one repeat of the ending, which have those far faces, as the potential relaxed them, under the same top. Band edges are those of the unstrained bulk crystals in HSE06, plus any spin–orbit shift, lined up by the atoms' potentials in each slab's middle, and followed to the interface along any field there. The spin–orbit shifts of GaSb are from r²SCAN in VASP.", "check_against_measurements": {"summary": "The barriers were compared with published measurements on 249 pairs, whatever face was measured and with a pair's two barriers related by its measured gap, and were 0.45 eV off for electrons and 0.53 for holes (root mean square), with the largest misses on wide gaps. Their differences between two substrates under one metal beat predicting none, though for electrons only narrowly without the gaps of over 5 eV, but those between two metals on one substrate didn't: they were 0.44 eV off against 0.38, though 70% of those measured at 0.2 eV or more had the right sign. The works were compared with those of 62 pairs, mostly from liquid drops on ceramics or glass and then raised by 28% (the median by which the solid metals' calculated surface energies exceed their liquids' measured surface tensions), and were 0.76 J/m² too high on average, most of all on nitrides, SiC and diamond, and their differences were worse than predicting none (1.04 against 0.54 J/m²). The dipole is unchecked. Where two metals' barriers were calculated to differ by 0.65 eV or more, the measured difference was typically a third of that, so a ranking of metals is the calculation's, and may not hold in real contacts. The 25 electron barriers that were calculated at 0.6 eV or less, with 1.5 eV or more for holes, were 0.5 eV too low on average. About a fifth of the library was added after this comparison: most of its magnets, ordered alloys and semimetals, every crystal of over 24 atoms, and those with Pr, Nd or a noble gas. Eleven electron barriers with those metals, seven of them Cr's, were then 0.77 eV off, or 0.43 without Cr on BN, which was 2.2 eV too low. Three more were stopped unfinished.", "properties": {"electron barrier": {"bar": "missed, with an error in a change of substrate of 0.63 eV, against a bar of 0.40 and 1.31 for predicting no change", "least_change_taken_as_resolved": "0.65 eV"}, "hole barrier": {"bar": "missed, with an error in a change of substrate of 0.80 eV, against a bar of 0.40 and 1.71 for predicting no change", "least_change_taken_as_resolved": "0.8 eV"}}, "failed": {"a barrier's change between two metals on one substrate": "an error of 0.44 eV, against a bar of 0.40 and 0.38 for predicting no change", "work of separation": "an error in a change of 1.04 J/m², against a bar of 0.45 and 0.54 for predicting no change"}}, "known_limit": "Against measurements of liquid metals on crystals with a gap, this method's works of separation did worse than predicting no change. They are those of ideal, clean faces, and can be many times the measured ones, above all on diamond, SiC and nitrides. Our DFT code often warns that a k-mesh, which is shifted off Γ, lacks the crystal's symmetry. For 107 bulk crystals with that warning, the HSE06 gaps were within 0.1 eV of VASP's. Its effect on the slabs is untested.", "warnings": ["Nothing tests how far the two crystals would react in time, or whether this interface could be grown. Other faces, endings or oxygen contents can give very different values."], "caution": "Some of these results are doubtful; see the notes after them.", "substrate": {"formula": "GaSb", "space_group": "F-43m", "lattice_lengths_A": [6.11, 6.11, 6.11], "face": "(100)", "cells_in_the_ending": 2, "outer_planes_before_relaxing": "Ga, Sb₂ at 1.5 Å", "on_the_relaxed_bare_face": "each element's outermost atom lies at a depth of 0.0 Å for Ga and 0.1 Å for Sb", "hse06_gap_eV": 0.61, "r2scan_rvv10_gap_without_spin_orbit_coupling_eV": 0.49, "spin_orbit_coupling_included": true, "bare_ionisation_energy_eV": 4.34, "bare_electron_affinity_eV": 3.73}, "film": {"formula": "Ni3Sn4", "space_group": "C2/m", "lattice_lengths_A": [12.135, 4.041, 5.201], "face": "(001)", "cells_in_the_ending": 1, "outer_planes_before_relaxing": "NiSn, Sn at 0.7 Å, Ni at 1.7 Å, Sn at 2.6 Å", "on_the_relaxed_bare_face": "each element's outermost atom lies at a depth of 0.0 Å for Sn and 0.1 Å for Ni", "note": "The lattice lengths are the unstrained crystal's, and the bare levels the strained film's.", "bare_work_function_eV": 4.43}, "fit": "3 cells of Ni₃Sn₄(001) on 4 of GaSb(100), with [130] along [01-1], in 74.7 Å² and 127 atoms; the film is strained by +0.8% and +0.7% in the plane and −0.5% along its normal", "values": {"electron_barrier_eV": 0.59, "hole_barrier_eV": 0.02, "work_of_separation_J_per_m2": 1.32, "shortest_distance_across_A": 2.31, "interface_dipole_eV": 0.11}, "standard_errors": {}, "definitions": {"electron_barrier_eV": "The substrate's conduction edge less the Fermi level.", "hole_barrier_eV": "The Fermi level less the substrate's valence edge.", "work_of_separation_J_per_m2": "The energy to part the interface into two relaxed slabs, with the film still strained.", "shortest_distance_across_A": "The shortest distance between an atom of the substrate and one of the film.", "interface_dipole_eV": "How far joining raises the film's levels against the substrate's, from where a common vacuum level puts them."}, "search": ["the learned potential PET-MAD, with D3's dispersion, relaxed 32 placings of 2 pairs of endings, and has a work of separation of 1.37 J/m² for this one", "GaSb(100) is made neutral by a partly filled outer plane, and ends, before relaxing and in 2 cells of its face, in Ga, Sb₂ at 1.5 Å", "Ni₃Sn₄ ends, before relaxing and in one cell of its face, in NiSn, Sn at 0.7 Å, Ni at 1.7 Å, Sn at 2.6 Å"], "other_endings": null, "bonding": "shortest distance across 2.31 Å (Ni–Ga, the film's atom first); contacts within 1.17 times their covalent radii and 0.7 Å of both atoms' shortest: Ni–Ga 2.7 per nm² at 2.31–2.50 Å, Ni–Sb 2.7 per nm² at 2.59–2.65 Å, Sn–Ga 4.0 per nm² at 2.69–2.83 Å, Sn–Sb 2.7 per nm² at 2.94–3.05 Å", "structure": {"cell_A": [[0.0, 8.64, 0.0], [-8.64, 0.0, 0.0], [0.0, 0.0, 50.4]], "symbols": "Ga Sb Sb Ga Ga Sb Sb Ga Ga Sb Sb Ga Ga Sb Sb Ga Ga Sb Sb Ga Ga Sb Sb Ga Ga Sb Sb Ga Ga Sb Sb Ga Ga Sb Sb Ga Ga Sb Sb Ga Ga Sb Sb Ga Ga Sb Sb Ga Ga Sb Sb Ga Ga Sb Sb Ga Ga Sb Sb Ga Ga Sb Sb Ga Ni Sn Sn Ni Sn Sn Ni Ni Sn Sn Ni Sn Sn Ni Ni Sn Sn Ni Sn Sn Ni Ni Sn Sn Ni Sn Sn Ni Ni Sn Sn Ni Sn Sn Ni Ni Sn Sn Ni Sn Sn Ni Ni Sn Sn Ni Sn Sn Ni Ni Sn Sn Ni Sn Sn Ni Ni Sn Sn Ni Sn Sn Ni", "substrate_atoms": 64, "positions_from_the_learned_potential_A": [[-4.31, 4.32, 6.57], [-6.8, 4.32, 6.69], [-1.82, 4.32, 6.69], [-2.16, 6.48, 8.29], [-2.16, 2.16, 8.3], [-8.64, 2.15, 9.87], [-0.0, 6.49, 9.87], [-0.0, 0.0, 11.39], [-0.0, 4.32, 11.39], [-6.48, 4.32, 12.91], [-2.16, 4.32, 12.91], [-6.48, 2.16, 14.44], [-6.48, 6.48, 14.44], [-0.0, 2.16, 15.97], [-0.0, 6.48, 15.97], [-4.32, 4.32, 17.49], [0.0, 4.32, 17.49], [-6.48, 4.32, 19.02], [-2.16, 4.32, 19.02], [-6.48, 2.16, 20.55], [-2.16, 2.16, 20.55], [0.0, 2.16, 22.08], [-0.0, 6.48, 22.08], [-4.32, 4.32, 23.6], [0.0, 4.32, 23.6], [-6.49, 4.33, 25.1], [-2.14, 4.26, 25.14], [-2.08, 6.42, 26.66], [-2.23, 2.14, 26.78], [-8.6, 1.98, 28.18], [-8.54, 6.62, 28.19], [-0.56, 4.29, 29.35], [-8.63, 8.64, 6.57], [-2.48, 0.0, 6.69], [-6.14, 8.64, 6.69], [-6.48, 2.16, 8.29], [-6.48, 6.48, 8.3], [-4.32, 6.47, 9.87], [-4.32, 2.17, 9.87], [-4.32, 4.32, 11.39], [-4.32, 0.0, 11.39], [-2.16, 0.0, 12.91], [-6.48, 0.0, 12.91], [-2.16, 6.48, 14.44], [-2.16, 2.16, 14.44], [-4.32, 6.48, 15.97], [-4.32, 2.16, 15.97], [0.0, 0.0, 17.49], [-4.32, 0.0, 17.49], [-2.16, 8.64, 19.02], [-6.48, 0.0, 19.02], [-2.16, 6.48, 20.55], [-6.48, 6.48, 20.55], [-4.32, 6.48, 22.08], [-4.32, 2.16, 22.08], [0.0, 0.0, 23.6], [-4.32, 0.0, 23.6], [-2.19, 8.64, 25.17], [-6.47, 0.03, 25.11], [-6.5, 2.19, 26.63], [-6.43, 6.5, 26.61], [-4.29, 6.39, 28.14], [-4.49, 2.5, 28.31], [-3.53, 0.1, 29.02], [-1.12, 1.53, 43.75], [-3.67, 1.86, 43.83], [-4.31, 6.99, 43.38], [-2.66, 8.63, 42.34], [-0.97, 1.68, 41.31], [-4.43, 1.1, 40.8], [-4.18, 7.11, 40.63], [-5.9, 8.28, 39.01], [-2.8, 2.73, 38.89], [-3.36, 7.93, 38.27], [-1.7, 0.94, 37.33], [-5.79, 8.35, 36.39], [-3.47, 2.03, 35.76], [-3.25, 8.0, 35.65], [-4.97, 0.53, 34.05], [-4.77, 6.57, 33.84], [-2.4, 0.22, 33.41], [-0.71, 1.86, 32.38], [-4.89, 0.67, 31.44], [-2.46, 3.05, 30.82], [-2.29, 0.41, 30.94], [-4.0, 4.41, 43.75], [-6.55, 4.74, 43.83], [-7.19, 1.23, 43.38], [-5.54, 2.87, 42.34], [-3.85, 4.56, 41.31], [-7.31, 3.98, 40.8], [-7.06, 1.35, 40.63], [-0.14, 2.52, 39.01], [-5.68, 5.61, 38.89], [-6.24, 2.17, 38.27], [-4.58, 3.82, 37.33], [-0.03, 2.59, 36.39], [-6.35, 4.91, 35.76], [-6.13, 2.24, 35.65], [-7.82, 3.42, 34.02], [-7.58, 0.75, 33.86], [-5.23, 3.1, 33.35], [-3.64, 4.81, 32.34], [-7.56, 3.4, 31.4], [-5.46, 5.73, 30.73], [-5.03, 3.17, 30.79], [-6.88, 7.29, 43.75], [-0.79, 7.62, 43.83], [-1.43, 4.11, 43.38], [-8.43, 5.75, 42.34], [-6.73, 7.44, 41.31], [-1.55, 6.86, 40.8], [-1.3, 4.23, 40.63], [-3.02, 5.4, 39.01], [-8.56, 8.49, 38.89], [-0.48, 5.05, 38.27], [-7.46, 6.7, 37.33], [-2.91, 5.47, 36.39], [-0.59, 7.79, 35.76], [-0.37, 5.12, 35.65], [-2.09, 6.29, 34.04], [-1.82, 3.68, 33.86], [-8.2, 5.94, 33.24], [-6.57, 7.63, 32.17], [-2.04, 6.49, 31.36], [-8.41, 0.1, 30.59], [-8.12, 6.03, 30.67]], "relaxed_positions_A": [[-4.31, 4.32, 6.57], [-6.8, 4.32, 6.69], [-1.82, 4.32, 6.69], [-2.16, 6.48, 8.29], [-2.16, 2.16, 8.3], [-8.64, 2.15, 9.87], [-0.0, 6.49, 9.87], [0.0, 0.0, 11.39], [0.0, 4.32, 11.39], [-6.48, 4.32, 12.91], [-2.16, 4.32, 12.91], [-6.48, 2.16, 14.44], [-6.48, 6.48, 14.44], [0.0, 2.16, 15.97], [0.0, 6.48, 15.97], [-4.32, 4.32, 17.49], [0.0, 4.32, 17.49], [-6.48, 4.32, 19.02], [-2.16, 4.32, 19.02], [-6.48, 2.16, 20.55], [-2.16, 2.16, 20.55], [0.0, 2.16, 22.08], [0.0, 6.48, 22.08], [-4.32, 4.32, 23.6], [0.0, 4.32, 23.6], [-6.49, 4.32, 25.09], [-2.14, 4.26, 25.16], [-2.08, 6.42, 26.67], [-2.21, 2.15, 26.81], [-8.55, 1.95, 28.2], [-8.53, 6.6, 28.19], [-0.55, 4.29, 29.37], [-8.63, 8.64, 6.57], [-2.48, 0.0, 6.69], [-6.14, 8.64, 6.69], [-6.48, 2.16, 8.29], [-6.48, 6.48, 8.3], [-4.32, 6.47, 9.87], [-4.32, 2.17, 9.87], [-4.32, 4.32, 11.39], [-4.32, 0.0, 11.39], [-2.16, 0.0, 12.91], [-6.48, 0.0, 12.91], [-2.16, 6.48, 14.44], [-2.16, 2.16, 14.44], [-4.32, 6.48, 15.97], [-4.32, 2.16, 15.97], [0.0, 0.0, 17.49], [-4.32, 0.0, 17.49], [-2.16, 8.64, 19.02], [-6.48, 0.0, 19.02], [-2.16, 6.48, 20.55], [-6.48, 6.48, 20.55], [-4.32, 6.48, 22.08], [-4.32, 2.16, 22.08], [0.0, 0.0, 23.6], [-4.32, 0.0, 23.6], [-2.19, 8.64, 25.18], [-6.46, 0.01, 25.11], [-6.47, 2.18, 26.61], [-6.42, 6.48, 26.6], [-4.31, 6.35, 28.15], [-4.49, 2.46, 28.35], [-3.58, 0.05, 29.08], [-1.15, 1.55, 43.8], [-3.71, 1.88, 43.88], [-4.34, 7.01, 43.43], [-2.7, 8.65, 42.39], [-1.01, 1.7, 41.36], [-4.47, 1.12, 40.85], [-4.22, 7.13, 40.68], [-5.94, 8.3, 39.05], [-2.84, 2.76, 38.94], [-3.39, 7.96, 38.32], [-1.73, 0.96, 37.38], [-5.83, 8.37, 36.44], [-3.5, 2.05, 35.81], [-3.28, 8.03, 35.7], [-5.02, 0.54, 34.09], [-4.79, 6.58, 33.89], [-2.43, 0.24, 33.44], [-0.74, 1.88, 32.41], [-4.92, 0.69, 31.49], [-2.47, 3.11, 30.84], [-2.31, 0.45, 30.97], [-4.03, 4.43, 43.8], [-6.59, 4.76, 43.88], [-7.22, 1.25, 43.43], [-5.58, 2.89, 42.39], [-3.89, 4.58, 41.36], [-7.35, 4.0, 40.85], [-7.1, 1.37, 40.68], [-0.18, 2.54, 39.05], [-5.72, 5.64, 38.94], [-6.27, 2.19, 38.32], [-4.61, 3.84, 37.38], [-0.07, 2.61, 36.44], [-6.38, 4.93, 35.81], [-6.16, 2.27, 35.7], [-7.87, 3.43, 34.06], [-7.62, 0.77, 33.9], [-5.27, 3.13, 33.38], [-3.64, 4.84, 32.39], [-7.58, 3.42, 31.42], [-5.47, 5.75, 30.78], [-5.04, 3.19, 30.84], [-6.91, 7.31, 43.8], [-0.83, 7.64, 43.88], [-1.46, 4.13, 43.43], [-8.46, 5.77, 42.39], [-6.77, 7.46, 41.36], [-1.59, 6.88, 40.85], [-1.34, 4.25, 40.68], [-3.06, 5.42, 39.05], [-8.6, 8.52, 38.94], [-0.51, 5.08, 38.32], [-7.49, 6.72, 37.38], [-2.95, 5.49, 36.44], [-0.62, 7.81, 35.81], [-0.4, 5.15, 35.7], [-2.12, 6.3, 34.08], [-1.86, 3.68, 33.9], [-8.22, 5.95, 33.27], [-6.59, 7.64, 32.24], [-2.05, 6.54, 31.41], [-8.42, 0.14, 30.65], [-8.12, 6.13, 30.7]], "largest_force_eV_per_A": 0.008}, "notes_on_the_results": {"warnings": ["GaSb's bare levels, and so the dipole, are those of its partly filled plane, and may be far from a real surface's. So may the line-up, where the crystals hardly bond.", "Alone, the slab of GaSb has rearranged, moving an atom of Ga by 1.3 Å. Its bare levels are that slab's, and the work is measured against it.", "The comparison with measurements ranked the pairs of endings by their works of separation less the learned potential's costs of cutting their faces, and wasn't repeated with this ranking."], "why_null": "Values of other_endings that aren't known to be sound are left out."}, "run_times": ["structure search with the learned potential PET-MAD and D3 (127 atoms): 276 s on 16 vCPUs (AMD EPYC).", "r²SCAN+rVV10 potentials and edges of a bulk crystal in our DFT code (2 atoms): 4 s on 16 vCPUs (AMD EPYC).", "HSE06 band edges of a bulk crystal in our DFT code (2 atoms): 8 s on 16 vCPUs (AMD EPYC).", "r²SCAN+rVV10 relaxation of a slab in our DFT code, 5 runs (63 to 127 atoms): 54 to 361 s each on 16 vCPUs (AMD EPYC, Intel Xeon).", "r²SCAN+rVV10 single point of a slab in our DFT code, 5 runs (63 to 127 atoms): 70 to 500 s each on 16 vCPUs (AMD EPYC).", "r²SCAN+rVV10 single points of two or three slabs that differ in their far faces, for the ranking, in our DFT code (32 to 36 atoms): 76 s on 16 vCPUs (Intel Xeon).", "HSE06 band edges of GaSb, at listed points and over the zone, in our DFT code (2 atoms): 11 s on 16 vCPUs (AMD EPYC)."]}